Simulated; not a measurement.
{"material": "F-43m ZnSe(110) on I4mm BaSrTi₂O₆(100) [perovskite (110)]", "family": "junctions of semiconductors and insulators", "design": {"substrate": "BaSrTi2O6", "film": "ZnSe", "fit": 1}, "method": "One abrupt interface between two stoichiometric slabs in vacuum, at 0 K, with the film strained to the substrate. Indices are on the axes of each space group's standard setting. Each crystal was relaxed beforehand in r²SCAN+rVV10 in VASP. The learned potential PET-MAD ranked its faces and endings, and with D3 chose the arrangement, and but for magnetic metals and some other magnets set the film's thinning and inner displacements and each slab's far face, which DFT holds as they are. r²SCAN+rVV10 in our DFT code (PAW, 480 eV, dipole correction) relaxed up to 6 Å on each side of the interface, and the same atoms of each slab alone, for up to three pairs of endings. The values are those of the pair with the highest work of separation less the cost of its two cuts, which is the potential's less what the bare slabs gain in DFT. Band edges are those of the unstrained bulk crystals in HSE06, plus any spin–orbit shift from r²SCAN in VASP, lined up by the atoms' potentials in each slab's middle, and followed to the interface along any field there.", "check_against_measurements": {"summary": "The valence offsets were compared with published measurements on 103 pairs, whatever face was measured, and the conduction offsets on 40, many of them derived from measured gaps. They were 0.91 and 0.93 eV off (root mean square). Half of the valence offsets were within 0.38 eV, but 19 missed by over 1 eV, and the worst by 3.9 eV. Sorted afterwards, those with a face that is said to be made neutral by a partly filled plane, or with a warning of a field, did no better than predicting no change, and those with a gap of over 6 eV were about 1.2 eV off. The work and the dipole are unchecked. About a fifth of the library was added after this comparison: most of its magnets, ordered alloys and semimetals, every crystal of over 24 atoms, and those with Pr, Nd or a noble gas.", "properties": {"valence offset": {"bar": "missed, with a mean error in a change of 0.92 eV, against a bar of 0.35 and 1.76 for predicting no change", "least_change_taken_as_resolved": "0.95 eV"}, "conduction offset": {"bar": "missed, with a mean error in a change of 0.70 eV, against a bar of 0.35 and 1.42 for predicting no change", "least_change_taken_as_resolved": "0.95 eV"}}}, "known_limit": "Our DFT code often warns that a k-mesh, which is shifted off Γ, lacks the crystal's symmetry. For 107 bulk crystals with that warning, the HSE06 gaps were within 0.1 eV of VASP's. Its effect on the slabs is untested.", "warnings": ["BaSrTi₂O₆ is a small ordered cell, which stands for a crystal whose mixed atoms are usually disordered. Its gap and band edges may differ from a random one's by a few tenths of an eV.", "Nothing tests how far the two crystals would react in time, or whether this interface could be grown. Other faces, endings or oxygen contents can give very different values."], "caution": "Some of these results are doubtful; see the notes after them.", "substrate": {"formula": "BaSrTi2O6", "space_group": "I4mm", "lattice_lengths_A": [5.577, 5.577, 7.928], "face": "(100)", "cells_in_the_ending": 1, "outer_planes_before_relaxing": "O₂, BaSrTi₂O₂ at 1.4 Å, O₄ at 2.8 Å (the cut goes through a plane of O₄, and leaves it partly filled, with O₂)", "on_the_relaxed_bare_face": "each element's outermost atom lies at a depth of 0.0 Å for O, 0.9 Å for Ba, 1.1 Å for Sr and 1.2 Å for Ti", "hse06_gap_eV": 3.31, "r2scan_rvv10_gap_without_spin_orbit_coupling_eV": 2.23, "spin_orbit_coupling_included": true, "bare_ionisation_energy_eV": 7.02, "bare_electron_affinity_eV": 3.72}, "film": {"formula": "ZnSe", "space_group": "F-43m", "lattice_lengths_A": [5.645, 5.645, 5.645], "face": "(110)", "cells_in_the_ending": 1, "outer_planes_before_relaxing": "ZnSe, ZnSe at 2.0 Å", "on_the_relaxed_bare_face": "each element's outermost atom lies at a depth of 0.0 Å for Se and 0.6 Å for Zn", "note": "The lattice lengths are the unstrained crystal's, and the bare levels the strained film's.", "hse06_gap_eV": 2.34, "r2scan_rvv10_gap_without_spin_orbit_coupling_eV": 1.87, "spin_orbit_coupling_included": true, "bare_ionisation_energy_eV": 6.16, "bare_electron_affinity_eV": 3.82}, "fit": "2 cells of ZnSe(110) on 1 of BaSrTi₂O₆(100), with [001] along [010], in 44.2 Å² and 110 atoms; the film is strained by −0.7% and −1.2% in the plane and +0.8% along its normal", "values": {"valence_offset_eV": 2.72, "conduction_offset_eV": 1.76, "work_of_separation_J_per_m2": 0.89, "shortest_distance_across_A": 2.01, "interface_dipole_eV": 1.86, "alignment": "staggered (type II), with the lower conduction edge in BaSrTi₂O₆ and the higher valence edge in ZnSe"}, "standard_errors": {}, "definitions": {"valence_offset_eV": "The film's valence edge less the substrate's.", "conduction_offset_eV": "The film's conduction edge less the substrate's.", "work_of_separation_J_per_m2": "The energy to part the interface into two relaxed slabs, with the film still strained.", "shortest_distance_across_A": "The shortest distance between an atom of the substrate and one of the film.", "interface_dipole_eV": "How far joining raises the film's levels against the substrate's, from where a common vacuum level puts them."}, "search": ["the learned potential PET-MAD, with D3's dispersion, relaxed 32 placings, and has a work of separation of 0.98 J/m² for this one", "BaSrTi₂O₆ ends, before relaxing and in one cell of its face, in O₂, BaSrTi₂O₂ at 1.4 Å, O₄ at 2.8 Å (the cut goes through a plane of O₄, and leaves it partly filled, with O₂)", "ZnSe ends, before relaxing and in one cell of its face, in ZnSe, ZnSe at 2.0 Å", "BaSrTi₂O₆'s indices are on its ordered cell's axes, and its (100) is the (110) face of its parent perovskite"], "other_endings": [], "bonding": "shortest distance across 2.01 Å (Zn–O, the film's atom first); contacts within 1.17 times their covalent radii and 0.7 Å of both atoms' shortest: Zn–O 4.5 per nm² at 2.01 Å, Se–Sr 2.3 per nm² at 3.05 Å, Se–Ba 2.3 per nm² at 3.08 Å", "structure": {"cell_A": [[5.577, 0.0, 0.0], [0.0, 7.928, 0.0], [0.0, 0.0, 53.76]], "symbols": "O O Ba Sr Ti Ti O O O O O O Ba Sr Ti Ti O O O O O O Ba Sr Ti Ti O O O O O O Ba Sr Ti Ti O O O O O O Ba Sr Ti Ti O O O O O O Ba Sr Ti Ti O O O O O O Ba Sr Ti Ti O O O O Zn Se Zn Se Zn Se Zn Se Zn Se Zn Se Zn Se Zn Se Zn Se Zn Se Zn Se Zn Se Zn Se Zn Se Zn Se Zn Se Zn Se Zn Se Zn Se Zn Se", "substrate_atoms": 70, "positions_from_the_learned_potential_A": [[1.21, 2.05, 7.35], [4.34, 5.78, 7.35], [5.57, 7.88, 8.27], [5.55, 3.92, 8.52], [3.04, 5.9, 8.52], [2.51, 1.96, 8.51], [2.77, 7.87, 8.39], [2.8, 3.89, 8.51], [4.06, 5.95, 10.0], [1.21, 5.86, 9.7], [1.5, 1.87, 10.0], [4.34, 1.91, 9.72], [2.77, 3.93, 11.27], [2.8, 7.92, 11.26], [5.52, 1.98, 11.23], [0.05, 5.98, 11.23], [5.57, 3.87, 11.23], [0.02, 7.84, 11.24], [1.4, 1.91, 12.64], [4.18, 1.91, 12.64], [4.19, 5.87, 12.64], [1.39, 5.87, 12.64], [0.0, 7.89, 14.03], [0.0, 3.95, 14.03], [2.79, 5.95, 14.03], [2.79, 1.98, 14.03], [2.79, 7.84, 14.03], [2.79, 3.88, 14.03], [4.19, 5.87, 15.42], [1.39, 5.87, 15.42], [1.4, 1.91, 15.43], [4.18, 1.91, 15.43], [2.79, 3.93, 16.82], [2.79, 7.92, 16.82], [0.0, 1.98, 16.82], [0.0, 5.95, 16.82], [0.0, 3.88, 16.82], [0.0, 7.84, 16.82], [1.4, 1.91, 18.21], [4.18, 1.91, 18.21], [4.19, 5.87, 18.22], [1.39, 5.87, 18.22], [0.0, 7.89, 19.61], [0.0, 3.95, 19.61], [2.79, 5.95, 19.61], [2.79, 1.98, 19.61], [2.79, 7.84, 19.61], [2.79, 3.88, 19.61], [4.2, 5.89, 21.05], [1.42, 5.87, 20.99], [1.42, 1.9, 21.0], [4.19, 1.9, 21.06], [2.81, 3.93, 22.37], [2.78, 7.91, 22.39], [5.55, 1.98, 22.4], [5.54, 5.96, 22.4], [0.05, 3.87, 22.38], [0.03, 7.84, 22.42], [1.53, 1.9, 23.73], [4.39, 1.94, 23.92], [4.4, 5.83, 23.92], [1.53, 5.9, 23.71], [0.07, 7.89, 25.25], [0.07, 3.92, 25.15], [2.68, 5.93, 25.12], [2.68, 2.01, 25.13], [2.93, 7.83, 25.09], [2.95, 3.88, 25.12], [1.46, 5.81, 26.42], [1.47, 1.96, 26.44], [3.06, 7.83, 45.77], [1.93, 1.89, 46.41], [0.69, 5.85, 44.32], [4.85, 7.83, 44.21], [3.45, 7.83, 42.2], [2.04, 5.85, 42.25], [0.68, 5.84, 40.22], [4.85, 7.82, 40.22], [3.47, 7.82, 38.21], [2.06, 5.84, 38.21], [0.68, 5.84, 36.2], [4.85, 7.82, 36.2], [3.47, 7.82, 34.19], [2.06, 5.84, 34.18], [0.68, 5.84, 32.16], [4.86, 7.83, 32.21], [3.46, 7.83, 30.21], [2.07, 5.84, 30.17], [0.6, 5.83, 28.22], [4.77, 7.83, 28.22], [3.06, 3.87, 45.77], [1.93, 5.85, 46.41], [0.69, 1.89, 44.32], [4.85, 3.87, 44.21], [3.45, 3.87, 42.2], [2.04, 1.88, 42.25], [0.68, 1.88, 40.22], [4.85, 3.86, 40.22], [3.47, 3.86, 38.21], [2.06, 1.88, 38.21], [0.68, 1.88, 36.2], [4.85, 3.86, 36.2], [3.47, 3.86, 34.19], [2.06, 1.88, 34.18], [0.68, 1.89, 32.16], [4.84, 3.86, 32.18], [3.48, 3.87, 30.14], [2.07, 1.89, 30.18], [0.61, 1.91, 28.24], [4.73, 3.87, 28.08]], "relaxed_positions_A": [[1.21, 2.05, 7.35], [4.34, 5.78, 7.35], [5.57, 7.88, 8.27], [5.55, 3.92, 8.52], [3.04, 5.9, 8.52], [2.51, 1.96, 8.51], [2.77, 7.87, 8.39], [2.8, 3.89, 8.51], [4.06, 5.95, 10.0], [1.21, 5.86, 9.7], [1.5, 1.87, 10.0], [4.34, 1.91, 9.72], [2.77, 3.93, 11.27], [2.8, 7.92, 11.26], [5.52, 1.98, 11.23], [0.05, 5.98, 11.23], [5.57, 3.87, 11.23], [0.02, 7.84, 11.24], [1.4, 1.91, 12.64], [4.18, 1.91, 12.64], [4.19, 5.87, 12.64], [1.39, 5.87, 12.64], [0.0, 7.89, 14.03], [0.0, 3.95, 14.03], [2.79, 5.95, 14.03], [2.79, 1.98, 14.03], [2.79, 7.84, 14.03], [2.79, 3.88, 14.03], [4.19, 5.87, 15.42], [1.39, 5.87, 15.42], [1.4, 1.91, 15.43], [4.18, 1.91, 15.43], [2.79, 3.93, 16.82], [2.79, 7.92, 16.82], [0.0, 1.98, 16.82], [0.0, 5.95, 16.82], [0.0, 3.88, 16.82], [0.0, 7.84, 16.82], [1.4, 1.91, 18.21], [4.18, 1.91, 18.21], [4.19, 5.87, 18.22], [1.39, 5.87, 18.22], [0.0, 7.89, 19.61], [0.0, 3.95, 19.61], [2.79, 5.95, 19.61], [2.79, 1.98, 19.61], [2.79, 7.84, 19.61], [2.79, 3.88, 19.61], [4.2, 5.88, 21.04], [1.42, 5.88, 20.98], [1.43, 1.89, 20.99], [4.2, 1.9, 21.04], [2.82, 3.93, 22.37], [2.78, 7.91, 22.38], [5.55, 1.99, 22.4], [5.55, 5.96, 22.4], [0.06, 3.88, 22.36], [0.03, 7.84, 22.41], [1.53, 1.9, 23.7], [4.4, 1.95, 23.91], [4.41, 5.83, 23.92], [1.53, 5.9, 23.69], [0.06, 7.89, 25.25], [0.08, 3.92, 25.17], [2.67, 5.92, 25.11], [2.67, 1.99, 25.12], [2.92, 7.84, 25.06], [2.93, 3.88, 25.08], [1.44, 5.81, 26.4], [1.45, 1.97, 26.42], [3.05, 7.84, 45.78], [1.92, 1.9, 46.42], [0.69, 5.86, 44.33], [4.85, 7.84, 44.22], [3.45, 7.84, 42.21], [2.03, 5.86, 42.25], [0.67, 5.85, 40.23], [4.84, 7.83, 40.23], [3.46, 7.83, 38.21], [2.05, 5.85, 38.21], [0.67, 5.85, 36.2], [4.84, 7.83, 36.2], [3.46, 7.83, 34.19], [2.05, 5.85, 34.19], [0.67, 5.84, 32.18], [4.85, 7.83, 32.2], [3.45, 7.83, 30.22], [2.06, 5.84, 30.17], [0.61, 5.84, 28.23], [4.76, 7.84, 28.2], [3.05, 3.88, 45.78], [1.92, 5.86, 46.42], [0.69, 1.9, 44.33], [4.85, 3.88, 44.22], [3.45, 3.87, 42.21], [2.03, 1.89, 42.25], [0.67, 1.89, 40.23], [4.84, 3.87, 40.23], [3.46, 3.87, 38.21], [2.05, 1.89, 38.21], [0.67, 1.89, 36.2], [4.84, 3.87, 36.2], [3.46, 3.87, 34.19], [2.05, 1.89, 34.19], [0.67, 1.89, 32.18], [4.84, 3.87, 32.18], [3.47, 3.87, 30.15], [2.06, 1.9, 30.17], [0.61, 1.92, 28.24], [4.72, 3.87, 28.07]], "largest_force_eV_per_A": 0.073}, "notes_on_the_results": {"warnings": ["BaSrTi₂O₆'s bare levels, and so the dipole, are those of its partly filled plane, and may be far from a real surface's. So may the line-up, where the crystals hardly bond.", "The joined cell has rearranged, moving an atom of O in BaSrTi₂O₆ by 2.7 Å, and another search could end elsewhere."]}, "run_times": ["structure search with the learned potential PET-MAD and D3 (110 atoms): 206 s on 16 vCPUs (AMD EPYC).", "r²SCAN+rVV10 potentials and edges of a bulk crystal in our DFT code, 2 runs (2 to 10 atoms): 5 to 10 s each on 16 vCPUs (AMD EPYC, Intel Xeon).", "HSE06 band edges of a bulk crystal in our DFT code, 2 runs (2 to 10 atoms): 6 to 11 s each on 16 vCPUs (AMD EPYC).", "r²SCAN+rVV10 relaxation of a slab in our DFT code, 3 runs (40 to 110 atoms): 20 to 340 s each on 16 vCPUs (AMD EPYC).", "r²SCAN+rVV10 single point of a slab in our DFT code, 3 runs (40 to 110 atoms): 35 to 249 s each on 16 vCPUs (AMD EPYC)."]}